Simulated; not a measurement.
{"series": "Local modes of F_O–N_O in wurtzite ZnO, by charge", "what_changes": "the charge", "about": "These values are gathered from the members' own records, and the series may have further members that aren't given here. A pair of members is compared in the methods that have both. The methods disagree on it if two put it in opposite orders, each by more than any stated margin, and it's otherwise too close to tell if one is within that margin. Signs are counted likewise. A percentage is null where the mean size is within the margin. Agreement between methods doesn't show that they're right.", "quantities": [{"quantity": "the harmonic wavenumber of the highest local vibrational mode of the defect's light atoms and their neighbours, in cm⁻¹", "methods_and_checks": ["Plane-wave PAW DFT in VASP, by finite displacements, in cells of 64 to 224 sites. Each method relaxes the defect itself, on one fixed lattice. A mode counts as local only outside the host's phonon bands, so a defect with none may still vibrate faster than one whose mode lies in a gap between them. Another method's value is for the mode that is highest in r²SCAN, though it may not be that method's own highest. It's r²SCAN's value times their ratio, which may be from a smaller cell or fewer k-points. A small v is a vacancy. For modes of heavier atoms, r²SCAN passed a check against 45 measured lines in semiconductors, with none in an oxide. It found no mode for one. Its harmonic values of the rest were 2.0% off on average and 9% at worst, and its changes between defects in one host were 8% off, with the right sign in 269 of the 270 that were over 3%. HSE06 was about 2% off, and PBEsol and RPBE 3 to 4% too low."], "members": [{"member": "0", "note": "In r²SCAN it lies 18% above the host's phonon bands. The light atom with the largest share is N (87%), which is nearest to Zn at 1.87 Å and Zn at 1.91 Å.", "r²SCAN": 690.0, "HSE06": 704.0, "PBEsol": 673.0, "RPBE": 683.0}, {"member": "+1", "note": "In r²SCAN it lies 9% above the host's phonon bands. The light atom with the largest share is N (87%), which is nearest to Zn at 1.90 Å and Zn at 1.92 Å.", "r²SCAN": 635.0, "HSE06": 631.0, "PBEsol": 631.0, "RPBE": 642.0}], "agreement": {"margin": 10.0, "all methods": {"on_each_member's_sign": {"agree": 2, "disagree": 0}, "on_each_pair's_order": {"agree": 1, "disagree": 0}}, "HSE06 against r²SCAN": {"on_each_member's_sign": {"agree": 2, "disagree": 0}, "on_each_pair's_order": {"agree": 1, "disagree": 0}, "mean_difference": 5.0, "mean_absolute_difference_as_percent_of_the_mean_size": 1.4, "mean_absolute_difference_in_changes_between_members_as_percent_of_their_mean_size": 32.7}, "PBEsol against r²SCAN": {"on_each_member's_sign": {"agree": 2, "disagree": 0}, "on_each_pair's_order": {"agree": 1, "disagree": 0}, "mean_difference": -10.5, "mean_absolute_difference_as_percent_of_the_mean_size": 1.6, "mean_absolute_difference_in_changes_between_members_as_percent_of_their_mean_size": 23.6}, "RPBE against r²SCAN": {"on_each_member's_sign": {"agree": 2, "disagree": 0}, "on_each_pair's_order": {"agree": 1, "disagree": 0}, "mean_difference": 0.0, "mean_absolute_difference_as_percent_of_the_mean_size": 1.1, "mean_absolute_difference_in_changes_between_members_as_percent_of_their_mean_size": 25.5}}}]}